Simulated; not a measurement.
{"formula": "Ba2As2TeO9", "space_group": "P-1", "property": "elastic stiffness", "method": {"name": "r²SCAN, from the stresses under strains of about 1% with the atoms relaxed, at 0 K", "program": "dft", "known_error": "In our tests of r²SCAN on semiconductors and insulators without moments, the bulk modulus was typically 6% from the measured one (167 crystals), and the shear modulus 4%, mostly too high (57)."}, "notes": ["The constants are the independent ones, in Voigt's notation, with x along a and y in the plane of a and b.", "The first three moduli are a polycrystal's, as Hill's means of Reuss's and Voigt's bounds, and they give the sound speeds and the Debye temperature. The hydrostatic bulk modulus is a single crystal's, in the limit of zero pressure. The minimum conductivity is Cahill's estimate of what vibrations alone would carry in the same solid fully disordered, at high temperature, and isn't the crystal's.", "An elastically stable crystal can still have unstable vibrations.", "The values leave out spin–orbit coupling.", "The remaining notes are on the crystal's structure and ground state.", "The gap in r²SCAN is typically 20 to 30% too narrow, by our tests."], "caution": "Some of these results are doubtful; see the notes after them.", "structure": {"cell": {"a": 7.175, "b": 7.499, "c": 9.146, "alpha": 77.16, "beta": 80.8, "gamma": 76.57}, "sites": [["Ba", "2i", 0.1126, 0.3818, 0.2388], ["Ba", "2i", 0.3691, 0.8032, 0.4171], ["As", "2i", 0.1393, 0.1203, 0.6448], ["As", "2i", 0.3736, 0.5158, 0.8154], ["Te", "2i", 0.357, 0.8912, 0.9547], ["O", "2i", 0.0499, 0.7028, 0.3456], ["O", "2i", 0.0728, 0.9142, 0.6722], ["O", "2i", 0.1817, 0.5233, 0.9424], ["O", "2i", 0.288, 0.1535, 0.4826], ["O", "2i", 0.2938, 0.1111, 0.779], ["O", "2i", 0.3319, 0.5139, 0.6416], ["O", "2i", 0.3809, 0.074, 0.0937], ["O", "2i", 0.4361, 0.6647, 0.1415], ["O", "2i", 0.4723, 0.7099, 0.8057]], "relaxed_in": "r²SCAN", "starting_structure": "a guess, made by putting other elements into another crystal's structure, and relaxing or resizing it with learned potentials"}, "values": {"bulk_modulus_GPa": 47.9, "shear_modulus_GPa": 21.3, "young_modulus_GPa": 55.7, "poisson_ratio": 0.31, "elastically_stable": true, "elastic_constants_GPa": {"C11": 91.8, "C12": 21.6, "C13": 32.2, "C22": 97.7, "C23": 31.1, "C33": 74.5, "C44": 27.4, "C55": 27.2, "C66": 10.6, "C14": 3.7, "C15": 0.8, "C16": 1.4, "C24": 6.3, "C25": 0.4, "C26": 2.6, "C34": -13.9, "C35": 5.2, "C36": -3.9, "C45": -4.6, "C46": 6.5, "C56": -3.2}, "density_g_per_cm3": 4.99, "hydrostatic_bulk_modulus_GPa": 47.6, "bulk_modulus_bounds_GPa": [47.6, 48.2], "shear_modulus_bounds_GPa": [17.7, 25.0], "universal_anisotropy_index": 2.1, "bulk_over_shear_modulus": 2.25, "young_moduli_along_x_y_z_GPa": [73.9, 78.4, 46.8], "linear_compressibilities_along_x_y_z_per_TPa": [6.41, 5.97, 8.61], "longitudinal_sound_speed_km_per_s": 3.91, "transverse_sound_speed_km_per_s": 2.07, "mean_sound_speed_km_per_s": 2.31, "debye_temperature_K": 270, "minimum_lattice_thermal_conductivity_W_per_m_K": 0.69}, "ground_state": {"method": "r²SCAN", "program": "dft", "energy_above_hull_meV_per_atom": 0, "magnetic_order": "none"}, "notes_on_the_results": {"notes": ["The crystal is so anisotropic that its polycrystal's shear modulus, and what follows from that, is only a rough guide."]}, "run_times": {"this_property": ["r²SCAN relaxation in a fixed cell for the elastic constants, 13 runs (28 atoms, 48 k-points): from 30 s (7 steps) to 75 s (8 steps) on 16 vCPUs (AMD EPYC), summing to 12 min."]}}